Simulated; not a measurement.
{"material": "amorphous Mg₄₃Si₃₁Al₂₆ oxide", "family": "silicate, aluminate and oxynitride glasses", "design": {"Al": 26, "Mg": 43, "Sr": 0, "La": 0, "Y": 0, "Sc": 0, "Ta": 0, "Ti": 0, "nitrogen": 0}, "nominal_atomic_percent": {"Mg": 17.62, "Si": 12.71, "Al": 10.66, "O": 59.02}, "method": "One small cell of this glass, which a learned potential quenched from the melt. r²SCAN in the DFT code relaxed the atoms without spin, in a cell whose volume the potential had set, and HSE06 was run on the result. A gap lies between a cell's highest filled and lowest empty levels at Γ, so tail and defect states count. The formation energy is from the elements' crystals and O₂ and N₂ molecules, with no correction. The quench is many orders of magnitude faster than any real melt's, and the glass has no hydrogen or pores, so a deposited film may be denser or lighter. This composition may crystallise or unmix when it is really melted.", "check_against_measurements": "None of these values has been checked against measurements.", "atoms_in_the_cell": {"Al": 8, "Mg": 14, "O": 46, "Si": 10}, "shows_crystalline_order": false, "formation_energy_ev_per_atom": -2.962, "r2scan_gap_ev": 3.229, "hse06_gap_ev": 4.276, "relaxation": {"converged": true, "steps": 4, "energy_change_ev": -0.058, "largest_force_left_ev_per_angstrom": 0.042}, "structure_from_the_learned_potential": {"cubic_cell_side_angstrom": 9.871, "positions_angstrom": {"Al": [[2.737, 3.05, 4.072], [7.648, 2.559, 9.698], [5.357, 1.217, 4.525], [0.627, 7.195, 9.842], [8.214, 4.652, 7.57], [7.649, 1.429, 2.282], [3.458, 2.371, 6.994], [6.49, 7.321, 8.314]], "Mg": [[2.795, 8.558, 4.468], [0.707, 2.819, 8.356], [5.079, 1.104, 9.754], [7.287, 4.314, 2.833], [8.06, 9.537, 9.435], [1.019, 6.141, 6.013], [2.124, 6.426, 2.652], [4.88, 9.571, 6.689], [8.603, 8.629, 4.036], [5.278, 8.522, 2.603], [3.161, 7.804, 8.035], [0.918, 0.525, 3.039], [9.572, 4.426, 1.033], [5.939, 4.829, 6.052]], "O": [[6.25, 1.874, 3.22], [5.85, 5.152, 4.153], [7.142, 3.433, 6.742], [3.314, 4.502, 3.285], [2.163, 8.156, 9.708], [9.096, 8.107, 0.677], [2.061, 0.764, 0.509], [9.871, 6.923, 8.155], [4.189, 5.133, 9.307], [1.047, 3.08, 0.48], [8.877, 0.42, 2.991], [6.524, 0.946, 5.918], [9.082, 2.036, 5.928], [2.525, 6.107, 7.415], [5.028, 7.979, 7.751], [0.248, 9.396, 7.33], [8.178, 2.958, 1.518], [8.798, 3.838, 8.995], [1.32, 3.394, 4.959], [4.467, 1.234, 7.877], [2.104, 8.829, 2.424], [7.044, 0.882, 0.66], [1.026, 5.94, 1.083], [3.903, 2.16, 5.112], [2.819, 9.025, 6.561], [2.466, 3.532, 8.124], [4.2, 6.854, 2.705], [9.619, 4.587, 6.496], [6.669, 7.488, 0.183], [4.309, 4.145, 6.773], [2.169, 2.054, 2.717], [3.794, 2.758, 0.748], [1.228, 0.014, 4.838], [6.974, 5.862, 7.482], [5.408, 4.655, 1.736], [7.755, 8.494, 7.819], [7.243, 7.996, 2.709], [7.968, 1.435, 8.239], [8.724, 3.95, 4.045], [1.83, 6.875, 4.47], [4.333, 9.439, 1.012], [1.792, 1.551, 7.032], [8.126, 5.716, 1.639], [6.003, 3.156, 9.515], [9.1, 7.596, 5.651], [4.72, 9.436, 4.371]], "Si": [[9.182, 8.06, 7.177], [4.851, 3.982, 0.371], [4.68, 5.357, 3.069], [9.622, 3.465, 5.234], [7.626, 1.878, 6.688], [3.352, 4.837, 7.898], [2.254, 2.275, 1.099], [7.794, 7.252, 1.35], [1.482, 0.111, 6.415], [2.734, 9.209, 0.975]]}}, "structure_relaxed_by_dft": {"cubic_cell_side_angstrom": 9.871, "positions_angstrom": {"Al": [[2.755, 3.035, 4.077], [7.638, 2.568, 9.699], [5.352, 1.208, 4.51], [0.628, 7.206, 9.845], [8.215, 4.65, 7.557], [7.654, 1.429, 2.287], [3.456, 2.378, 7.021], [6.485, 7.307, 8.304]], "Mg": [[2.772, 8.545, 4.483], [0.709, 2.844, 8.354], [5.07, 1.127, 9.759], [7.307, 4.327, 2.835], [8.045, 9.536, 9.427], [1.024, 6.138, 6.02], [2.121, 6.413, 2.669], [4.857, 9.583, 6.679], [8.58, 8.618, 4.031], [5.261, 8.497, 2.592], [3.171, 7.804, 8.039], [0.92, 0.513, 3.06], [9.576, 4.443, 1.03], [5.934, 4.823, 6.045]], "O": [[6.255, 1.878, 3.222], [5.865, 5.139, 4.142], [7.141, 3.436, 6.733], [3.321, 4.497, 3.3], [2.168, 8.161, 9.706], [9.086, 8.114, 0.661], [2.063, 0.766, 0.495], [0.013, 6.936, 8.148], [4.193, 5.146, 9.306], [1.034, 3.068, 0.498], [8.876, 0.41, 2.998], [6.515, 0.947, 5.916], [9.072, 2.039, 5.909], [2.54, 6.105, 7.415], [5.036, 7.979, 7.728], [0.247, 9.397, 7.347], [8.183, 2.958, 1.511], [8.795, 3.84, 8.989], [1.338, 3.39, 4.959], [4.468, 1.232, 7.888], [2.107, 8.825, 2.417], [7.04, 0.893, 0.652], [1.032, 5.945, 1.077], [3.907, 2.144, 5.132], [2.814, 9.033, 6.573], [2.476, 3.531, 8.156], [4.199, 6.835, 2.718], [9.637, 4.58, 6.497], [6.658, 7.481, 0.169], [4.313, 4.145, 6.79], [2.181, 2.041, 2.713], [3.786, 2.764, 0.738], [1.223, 0.017, 4.856], [6.979, 5.862, 7.464], [5.419, 4.651, 1.732], [7.749, 8.493, 7.814], [7.228, 8.011, 2.678], [7.961, 1.437, 8.234], [8.744, 3.957, 4.035], [1.835, 6.857, 4.483], [4.332, 9.439, 1.009], [1.786, 1.562, 7.06], [8.14, 5.731, 1.63], [5.99, 3.152, 9.516], [9.103, 7.594, 5.655], [4.716, 9.425, 4.368]], "Si": [[9.178, 8.068, 7.176], [4.846, 3.99, 0.371], [4.686, 5.343, 3.069], [9.629, 3.466, 5.231], [7.622, 1.882, 6.677], [3.359, 4.836, 7.908], [2.254, 2.271, 1.097], [7.78, 7.258, 1.329], [1.483, 0.116, 6.436], [2.731, 9.213, 0.974]]}}, "run_times": ["a learned potential's quench at 7 K/ps in LAMMPS, 4 melts to a run, 4 runs (398 to 400 atoms): 4,101 to 4,586 s each on 4 vCPUs (AMD EPYC).", "a learned potential's quench of 6 small cells in LAMMPS (78 atoms): 220 s on 4 vCPUs (AMD EPYC).", "r²SCAN relaxation, 6 runs (78 to 83 atoms): 15 to 30 s each on 16 vCPUs (AMD EPYC, Intel Xeon).", "r²SCAN single point, 6 runs (78 to 83 atoms): 6 to 9 s each on 16 vCPUs (AMD EPYC, Intel Xeon).", "HSE06 single point, 6 runs (78 to 83 atoms): 14 to 29 s each on 16 vCPUs (AMD EPYC, Intel Xeon)."]}